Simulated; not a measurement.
{"series": "Diffusion of the host's own atoms along the Σ7 (21-30)[0001] symmetric tilt boundary of metals", "what_changes": "the host", "about": "These values are gathered from the members' own records, and the series may have further members that aren't given here. A pair of members is compared in the methods that have both. The methods disagree on it if two put it in opposite orders, each by more than any stated margin, and it's otherwise too close to tell if one is within that margin. Signs are counted likewise. A percentage is null where the mean size is within the margin. Agreement between methods doesn't show that they're right.", "quantities": [{"quantity": "activation energy in the easiest direction, in eV", "methods_and_checks": [{"for": ["Co (hcp)"], "about": "Each activation energy counts from the lowest state in its own cell, so a boundary that binds the mover can have a higher one than the crystal and still carry more. H, B, C, N and O were made to travel only as interstitials. This sort missed its lab check, of activation energies in metals. Differences between guests in one metal were off by 0.41 eV, or 148% of their measured size. Differences between metals' self-diffusion were off by 0.50 eV, or 54% of their measured size. Most guests' measurements are of the triple product, which includes segregation, and were compared with the route's top over the guest in the perfect crystal. The median of three of our higher-energy boundaries stood for a polycrystal. Each was taken in its easiest direction, though a real polycrystal needs the harder ones too."}, {"for": ["Ru (hcp)"], "about": "r²SCAN forms and saddles in the DFT code, from a learned potential's search, with the other methods as single points on those structures, scaled to their own lattices. They're at 0 K, with one defect in a small periodic cell. Each activation energy counts from the lowest state in its own cell, so a boundary that binds the mover can have a higher one than the crystal and still carry more. H, B, C, N and O were made to travel only as interstitials. This sort missed its lab check, of activation energies in metals. Differences between guests in one metal were off by 0.41 eV, or 148% of their measured size. Differences between metals' self-diffusion were off by 0.50 eV, or 54% of their measured size. Most guests' measurements are of the triple product, which includes segregation, and were compared with the route's top over the guest in the perfect crystal. The median of three of our higher-energy boundaries stood for a polycrystal. Each was taken in its easiest direction, though a real polycrystal needs the harder ones too."}], "members": [{"member": "Co (hcp)"}, {"member": "Ru (hcp)", "r²SCAN": 2.1, "PBEsol": 2.29, "RPBE": 1.99}]}, {"quantity": "activation energy in the easiest direction less the perfect crystal's, in eV", "methods_and_checks": [{"for": ["Co (hcp)"], "about": "Each activation energy counts from the lowest state in its own cell, so a boundary that binds the mover can have a higher one than the crystal and still carry more. H, B, C, N and O were made to travel only as interstitials. This sort missed its lab check, of activation energies in metals. Differences between guests in one metal were off by 0.41 eV, or 148% of their measured size. Differences between metals' self-diffusion were off by 0.50 eV, or 54% of their measured size. Most guests' measurements are of the triple product, which includes segregation, and were compared with the route's top over the guest in the perfect crystal. The median of three of our higher-energy boundaries stood for a polycrystal. Each was taken in its easiest direction, though a real polycrystal needs the harder ones too."}, {"for": ["Ru (hcp)"], "about": "r²SCAN forms and saddles in the DFT code, from a learned potential's search, with the other methods as single points on those structures, scaled to their own lattices. They're at 0 K, with one defect in a small periodic cell. Each activation energy counts from the lowest state in its own cell, so a boundary that binds the mover can have a higher one than the crystal and still carry more. H, B, C, N and O were made to travel only as interstitials. This sort missed its lab check, of activation energies in metals. Differences between guests in one metal were off by 0.41 eV, or 148% of their measured size. Differences between metals' self-diffusion were off by 0.50 eV, or 54% of their measured size. Most guests' measurements are of the triple product, which includes segregation, and were compared with the route's top over the guest in the perfect crystal. The median of three of our higher-energy boundaries stood for a polycrystal. Each was taken in its easiest direction, though a real polycrystal needs the harder ones too."}], "members": [{"member": "Co (hcp)"}, {"member": "Ru (hcp)", "r²SCAN": -3.17, "PBEsol": -3.27, "RPBE": -2.92}]}]}